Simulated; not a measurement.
{"material": "amorphous As₂₅Si₁₆Ga₁₂Te₃₃.₈Se₁₃.₂", "family": "chalcogenide glasses", "design": {"Ge": 0, "As": 25, "Sb": 0, "Si": 16, "Ga": 12, "chalcogens": {"Te": 72, "Se": 28}}, "nominal_atomic_percent": {"As": 25, "Si": 16, "Ga": 12, "Te": 33.84, "Se": 13.16}, "method": "One small cell of this glass, which a learned potential quenched from the melt. r²SCAN-D3 in the DFT code relaxed the atoms without spin, in a cell whose volume the potential had set, and HSE06 was run on the result. A gap lies between a cell's highest filled and lowest empty levels at Γ. The gap without tail states leaves about four orbitals per hundred atoms out of each band. The formation energy is from the elements' crystals, with no correction. The quench is many orders of magnitude faster than any real melt's, and the glass has no hydrogen or pores, so a deposited film may be denser or lighter. This composition may crystallise or unmix when it is really melted. In tests r²SCAN-D3 lowered the potential's resting cells by 20 to 75 meV/atom, so the potential's structures are approximate.", "check_against_measurements": "None of these values has been checked against measurements.", "atoms_in_the_cell": {"As": 20, "Ga": 10, "Se": 11, "Si": 13, "Te": 27}, "shows_crystalline_order": false, "formation_energy_ev_per_atom": -0.105, "r2scan_gap_ev": 0.351, "r2scan_gap_without_tail_states_ev": 1.325, "hse06_gap_ev": 0.569, "hse06_gap_without_tail_states_ev": 1.743, "relaxation": {"converged": true, "steps": 10, "energy_change_ev": -1.694, "largest_force_left_ev_per_angstrom": 0.052}, "structure_from_the_learned_potential": {"cubic_cell_side_angstrom": 13.613, "positions_angstrom": {"As": [[7.095, 13.086, 0.225], [4.865, 3.054, 3.888], [5.427, 9.595, 7.45], [1.282, 2.157, 5.8], [9.413, 12.181, 6.855], [10.226, 13.58, 8.699], [11.047, 12.945, 5.109], [5.352, 3.12, 0.093], [3.869, 4.837, 12.634], [3.383, 2.225, 7.067], [13.379, 3.603, 9.174], [8.485, 7.105, 5.964], [5.031, 6.339, 8.842], [12.574, 10.113, 12.619], [12.977, 12.08, 6.329], [11.907, 2.177, 10.599], [7.795, 11.881, 3.559], [2.169, 9.208, 9.359], [0.288, 12.513, 9.798], [4.451, 4.287, 5.981]], "Ga": [[2.432, 11.319, 3.537], [7.111, 10.671, 10.461], [4.47, 13.018, 0.005], [6.881, 7.498, 2.093], [8.354, 3.899, 11.055], [10.298, 10.129, 7.961], [2.625, 5.626, 8.775], [2.785, 10.594, 11.326], [9.739, 2.119, 7.532], [7.267, 7.993, 7.938]], "Se": [[8.757, 8.994, 9.606], [13.31, 3.261, 0.338], [7.735, 9.241, 0.615], [8.602, 2.004, 3.024], [11.434, 2.71, 5.918], [1.277, 10.341, 13.186], [0.991, 13.214, 3.075], [6.202, 3.154, 10.245], [7.765, 5.258, 2.372], [5.869, 13.247, 4.072], [5.19, 9.358, 11.419]], "Si": [[13.101, 2.085, 7.354], [6.756, 11.073, 1.539], [2.557, 5.457, 5.067], [8.648, 13.53, 2.059], [5.664, 4.469, 2.09], [11.664, 3.719, 12.42], [12.543, 13.556, 8.127], [6.799, 1.705, 4.413], [4.453, 8.586, 9.375], [13.54, 5.072, 1.728], [5.508, 5.238, 10.912], [1.082, 13.431, 5.348], [12.359, 7.764, 13.325]], "Te": [[8.575, 12.289, 11.868], [2.414, 3.028, 9.491], [10.695, 7.698, 1.644], [9.97, 4.307, 9.026], [7.563, 6.266, 11.903], [9.44, 2.806, 13.159], [7.025, 8.657, 4.446], [11.579, 5.573, 3.171], [12.383, 10.286, 9.784], [0.969, 7.07, 0.645], [13.247, 0.331, 11.906], [1.871, 4.109, 3.005], [3.658, 13.002, 11.15], [0.841, 5.829, 6.821], [3.315, 7.82, 4.544], [4.175, 10.772, 1.498], [7.18, 2.101, 6.86], [11.089, 10.983, 3.362], [3.122, 12.106, 5.976], [10.799, 8.336, 6.103], [10.977, 12.914, 1.351], [11.533, 6.136, 11.544], [6.202, 11.879, 8.343], [1.563, 7.074, 10.681], [0.976, 9.159, 4.029], [4.497, 6.584, 1.127], [3.474, 1.571, 1.025]]}}, "structure_relaxed_by_dft": {"cubic_cell_side_angstrom": 13.613, "positions_angstrom": {"As": [[6.952, 12.813, 0.434], [4.751, 2.961, 3.806], [5.627, 9.739, 7.397], [1.242, 2.054, 5.751], [9.324, 12.095, 7.397], [10.205, 0.182, 8.945], [10.673, 12.591, 5.303], [5.437, 3.09, 0.038], [4.048, 4.965, 12.708], [3.388, 2.235, 6.957], [13.456, 3.784, 8.993], [8.586, 6.842, 6.234], [5.177, 6.529, 8.922], [12.458, 10.2, 12.409], [12.786, 12.072, 6.442], [12.113, 2.343, 10.526], [7.331, 11.733, 3.856], [2.273, 9.263, 9.09], [0.267, 12.611, 9.785], [4.454, 4.309, 5.861]], "Ga": [[2.255, 11.171, 3.66], [7.16, 10.663, 10.665], [4.452, 13.06, 13.55], [6.976, 7.264, 2.187], [8.469, 3.982, 10.952], [10.167, 10.017, 8.367], [2.745, 5.776, 8.672], [2.713, 10.771, 10.973], [9.721, 2.133, 7.464], [7.273, 7.957, 8.021]], "Se": [[8.683, 8.841, 9.884], [13.487, 3.592, 0.122], [7.547, 9.139, 0.737], [8.631, 1.722, 3.054], [11.442, 2.491, 5.798], [1.163, 10.767, 12.872], [0.875, 13.043, 3.087], [6.236, 3.297, 10.176], [7.839, 5.035, 2.216], [5.554, 13.403, 3.745], [5.252, 9.376, 11.471]], "Si": [[13.113, 2.121, 7.31], [6.525, 10.861, 1.745], [2.61, 5.563, 4.957], [8.482, 13.178, 2.316], [5.68, 4.351, 2.077], [11.728, 3.895, 12.306], [12.452, 0.029, 8.173], [6.72, 1.672, 4.34], [4.568, 8.781, 9.34], [0.049, 5.384, 1.576], [5.707, 5.377, 10.993], [1.012, 13.311, 5.351], [12.416, 7.824, 13.086]], "Te": [[8.454, 12.483, 11.981], [2.497, 3.151, 9.323], [10.661, 7.882, 1.337], [9.988, 4.371, 8.837], [7.766, 6.284, 11.989], [9.596, 2.831, 13.046], [6.942, 8.175, 4.643], [11.662, 5.881, 2.98], [12.532, 10.149, 9.743], [1.017, 7.438, 0.555], [13.581, 0.536, 11.81], [1.694, 4.169, 3.011], [4.081, 12.982, 10.926], [0.96, 6.027, 6.76], [3.517, 7.908, 4.515], [3.953, 10.764, 1.435], [7.181, 2.06, 6.757], [10.638, 10.383, 3.866], [3.0, 11.981, 6.094], [10.781, 8.322, 6.423], [10.737, 12.324, 1.739], [11.677, 6.232, 11.256], [6.522, 11.949, 8.419], [1.868, 7.209, 10.663], [0.958, 8.982, 4.137], [4.411, 6.505, 1.359], [3.382, 1.647, 0.733]]}}, "run_times": ["a learned potential's quench at 0.5 K/ps in LAMMPS, 4 melts to a run, 4 runs (399 to 401 atoms): 6,532 to 7,281 s each on 4 vCPUs (AMD EPYC).", "a learned potential's quench of 6 small cells in LAMMPS (81 atoms): 276 s on 4 vCPUs (AMD EPYC).", "r²SCAN-D3 relaxation, 6 runs (80 to 82 atoms): 106 to 595 s each on 16 vCPUs (AMD EPYC, Intel Xeon).", "r²SCAN-D3 single point, 6 runs (80 to 82 atoms): 12 to 55 s each on 16 vCPUs (AMD EPYC, Intel Xeon).", "HSE06 single point, 6 runs (80 to 82 atoms): 37 to 63 s each on 16 vCPUs (AMD EPYC, Intel Xeon)."]}